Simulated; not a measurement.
{"material": "R-3 Pd₂₀Te₇(01-12) on C2/m HgCdO₂(11-1)", "family": "metals on semiconductors and insulators", "design": {"substrate": "HgCdO2", "film": "Pd20Te7", "fit": 1}, "method": "One abrupt interface between two stoichiometric slabs in vacuum, at 0 K, with the film strained to the substrate. Indices are on the axes of each space group's standard setting. Each crystal was relaxed beforehand in r²SCAN+rVV10 in VASP. The learned potential PET-MAD ranked its faces and endings, and with D3 chose the arrangement, and but for magnetic metals and some other magnets set the film's thinning and inner displacements and each slab's far face, which DFT holds as they are. r²SCAN+rVV10 in our DFT code (PAW, 480 eV, dipole correction) relaxed up to 6 Å on each side of the interface, and the same atoms of each slab alone, for up to three pairs of endings. The values are those of the pair with the highest work of separation less the cost of its two cuts, which is the potential's less what the bare slabs gain in DFT. Band edges are those of the unstrained bulk crystals in HSE06, plus any spin–orbit shift from r²SCAN in VASP, lined up by the atoms' potentials in each slab's middle, and followed to the interface along any field there.", "check_against_measurements": {"summary": "The barriers were compared with published measurements on 249 pairs, whatever face was measured and with a pair's two barriers related by its measured gap, and were 0.45 eV off for electrons and 0.53 for holes (root mean square), with the largest misses on wide gaps. Their differences between two substrates under one metal beat predicting none, though for electrons only narrowly without the gaps of over 5 eV, but those between two metals on one substrate didn't: they were 0.44 eV off against 0.38, though 70% of those measured at 0.2 eV or more had the right sign. The works were compared with those of 62 pairs, mostly from liquid drops on ceramics or glass and then raised by 28% (the median by which the solid metals' calculated surface energies exceed their liquids' measured surface tensions), and were 0.76 J/m² too high on average, most of all on nitrides, SiC and diamond, and their differences were worse than predicting none (1.04 against 0.54 J/m²). The dipole is unchecked. Where two metals' barriers were calculated to differ by 0.65 eV or more, the measured difference was typically a third of that, so a ranking of metals is the calculation's, and may not hold in real contacts. The 25 electron barriers that were calculated at 0.6 eV or less, with 1.5 eV or more for holes, were 0.5 eV too low on average. About a fifth of the library was added after this comparison: most of its magnets, ordered alloys and semimetals, every crystal of over 24 atoms, and those with Pr, Nd or a noble gas. Eleven electron barriers with those metals, seven of them Cr's, were then 0.77 eV off, or 0.43 without Cr on BN, which was 2.2 eV too low. Three more were stopped unfinished.", "properties": {"electron barrier": {"bar": "missed, with an error in a change of substrate of 0.63 eV, against a bar of 0.40 and 1.31 for predicting no change", "least_change_taken_as_resolved": "0.65 eV"}, "hole barrier": {"bar": "missed, with an error in a change of substrate of 0.80 eV, against a bar of 0.40 and 1.71 for predicting no change", "least_change_taken_as_resolved": "0.8 eV"}}, "failed": {"a barrier's change between two metals on one substrate": "an error of 0.44 eV, against a bar of 0.40 and 0.38 for predicting no change", "work of separation": "an error in a change of 1.04 J/m², against a bar of 0.45 and 0.54 for predicting no change"}}, "known_limit": "Against measurements of liquid metals on crystals with a gap, this method's works of separation did worse than predicting no change. They are those of ideal, clean faces, and can be many times the measured ones, above all on diamond, SiC and nitrides. Our DFT code often warns that a k-mesh, which is shifted off Γ, lacks the crystal's symmetry. For 107 bulk crystals with that warning, the HSE06 gaps were within 0.1 eV of VASP's. Its effect on the slabs is untested.", "warnings": ["Only those faces of Pd₂₀Te₇ that have small cells were tried, so it may have one of lower energy.", "Nothing tests how far the two crystals would react in time, or whether this interface could be grown. Other faces, endings or oxygen contents can give very different values."], "caution": "Some of these results are doubtful; see the notes after them.", "substrate": {"formula": "HgCdO2", "space_group": "C2/m", "lattice_lengths_A": [6.019, 3.463, 6.466], "face": "(11-1)", "cells_in_the_ending": 1, "outer_planes_before_relaxing": "O, HgCd at 0.6 Å, O at 1.1 Å, O at 2.8 Å", "on_the_relaxed_bare_face": "each element's outermost atom lies at a depth of 0.0 Å for O, 0.4 Å for Hg and 0.5 Å for Cd", "hse06_gap_eV": 1.85, "r2scan_rvv10_gap_without_spin_orbit_coupling_eV": 0.79, "spin_orbit_coupling_included": true, "bare_ionisation_energy_eV": 6.23, "bare_electron_affinity_eV": 4.38}, "film": {"formula": "Pd20Te7", "space_group": "R-3", "lattice_lengths_A": [11.879, 11.879, 11.262], "face": "(01-12)", "cells_in_the_ending": 1, "outer_planes_before_relaxing": "Pd, PdTe at 0.6 Å, Pd₃Te at 1.1 Å, Pd₂ at 1.5 Å", "on_the_relaxed_bare_face": "each element's outermost atom lies at a depth of 0.0 Å for Pd and 0.3 Å for Te", "note": "The lattice lengths are the unstrained crystal's, and the bare levels the strained film's.", "bare_work_function_eV": 4.71}, "fit": "1 cell of Pd₂₀Te₇(01-12) on 4 of HgCdO₂(11-1), with [01-1-1] along [101], in 92.1 Å² and 209 atoms; the film is strained by +3.2% and −3.9% in the plane and +0.7% along its normal", "values": {"electron_barrier_eV": 0.16, "hole_barrier_eV": 1.69, "work_of_separation_J_per_m2": 0.98, "shortest_distance_across_A": 2.19, "interface_dipole_eV": 0.17}, "standard_errors": {"electron_barrier_eV": 0.2, "hole_barrier_eV": 0.2, "interface_dipole_eV": 0.2}, "definitions": {"electron_barrier_eV": "The substrate's conduction edge less the Fermi level.", "hole_barrier_eV": "The Fermi level less the substrate's valence edge.", "work_of_separation_J_per_m2": "The energy to part the interface into two relaxed slabs, with the film still strained.", "shortest_distance_across_A": "The shortest distance between an atom of the substrate and one of the film.", "interface_dipole_eV": "How far joining raises the film's levels against the substrate's, from where a common vacuum level puts them.", "standard_errors": "Rough allowances for tied endings, a field in a slab, charge in r²SCAN's bands or a semimetal's gap on the k-mesh. They aren't statistical, and leave out the method's own error."}, "search": ["the learned potential PET-MAD, with D3's dispersion, relaxed 48 placings of 3 pairs of endings, and has a work of separation of 1.08 J/m² for this one", "HgCdO₂ ends, before relaxing and in one cell of its face, in O, HgCd at 0.6 Å, O at 1.1 Å, O at 2.8 Å", "Pd₂₀Te₇ ends, before relaxing and in one cell of its face, in Pd, PdTe at 0.6 Å, Pd₃Te at 1.1 Å, Pd₂ at 1.5 Å"], "other_endings": ["in the same DFT with Pd₂₀Te₇ ending in PdTe, Pd₃Te at 0.6 Å, Pd₂ at 1.1 Å, Pd₃Te at 1.5 Å, which ranks 0.04 J/m² behind: electron barrier 0.23 eV, hole barrier 1.62 eV, dipole +0.20 eV and work of separation 0.87 J/m², with a bare work function of 4.81 eV for Pd₂₀Te₇ and Pd–O nearest across (its joined cell's furthest atom, of Pd, moved 0.80 Å; less sure, for charge in r²SCAN's own bands)", "in the same DFT with Pd₂₀Te₇ ending in PdTe, Pd₂Te at 0.3 Å, Pd₂ at 0.8 Å, Pd₃Te at 1.2 Å, which ranks 0.15 J/m² behind: electron barrier 0.25 eV, hole barrier 1.61 eV, dipole +0.16 eV and work of separation 0.83 J/m², with a bare work function of 4.78 eV for Pd₂₀Te₇ and Pd–O nearest across (its joined cell's furthest atom, of Pd, moved 0.56 Å; less sure, for charge in r²SCAN's own bands)"], "bonding": "shortest distance across 2.19 Å (Pd–O, the film's atom first); contacts within 1.17 times their covalent radii and 0.7 Å of both atoms' shortest: Pd–O 4.3 per nm² at 2.19–2.38 Å, Pd–Cd 5.4 per nm² at 2.80–3.04 Å, Pd–Hg 2.2 per nm² at 2.84–3.06 Å, Te–Cd 1.1 per nm² at 3.05 Å", "structure": {"cell_A": [[-3.817, 6.635, 0.0], [-10.071, -6.635, 0.0], [0.0, 0.0, 50.4]], "symbols": "O Hg Cd O O Hg Cd O O Hg Cd O O Hg Cd O O Hg Cd O O Hg Cd O O Hg Cd O O Hg Cd O O Hg Cd O O Hg Cd O O Hg Cd O O Hg Cd O O Hg Cd O O Hg Cd O O Hg Cd O O Hg Cd O O Hg Cd O O Hg Cd O O Hg Cd O O Hg Cd O O Hg Cd O O Hg Cd O O Hg Cd O O Hg Cd O O Hg Cd O O Hg Cd O O Hg Cd O O Hg Cd O O Hg Cd O O Hg Cd O O Hg Cd O O Hg Cd O Te Pd Te Pd Pd Pd Pd Te Pd Pd Pd Pd Te Pd Pd Pd Pd Te Pd Pd Pd Pd Te Pd Te Pd Pd Te Pd Te Pd Pd Pd Pd Te Pd Pd Pd Pd Te Pd Pd Pd Pd Te Pd Pd Pd Pd Te Pd Te Pd Pd Te Pd Te Pd Pd Pd Pd Te Pd Pd Pd Pd Te Pd Pd Pd Pd Te Pd Pd Pd Pd Te Pd Te Pd Pd", "substrate_atoms": 128, "positions_from_the_learned_potential_A": [[-4.76, -1.39, 7.08], [-8.38, 0.54, 7.45], [-6.48, -2.68, 7.58], [-8.54, 2.47, 7.89], [-6.47, -2.49, 9.85], [-6.65, -0.59, 10.32], [-8.55, 2.71, 10.25], [-10.29, 1.31, 10.79], [-8.55, 3.07, 12.53], [-4.91, -1.67, 13.09], [-10.29, 1.65, 13.09], [-8.55, 0.24, 13.65], [-10.28, 2.07, 15.36], [-6.63, -2.66, 15.92], [-8.54, 0.66, 15.92], [-6.8, -0.76, 16.49], [-8.54, 1.08, 18.19], [-8.71, 2.98, 18.75], [-6.8, -0.34, 18.75], [-5.06, -1.75, 19.32], [-10.26, 0.08, 21.02], [-10.43, 1.99, 21.59], [-5.05, -1.33, 21.59], [-6.79, -2.75, 22.15], [-5.02, -0.95, 23.88], [-8.71, 0.93, 24.44], [-6.76, -2.35, 24.38], [-8.91, 2.82, 25.0], [-6.78, -1.98, 26.7], [-10.42, -0.22, 27.32], [-8.92, 3.22, 27.24], [-7.19, 1.85, 27.85], [-5.1, 5.25, 7.08], [-4.9, 0.54, 7.45], [-6.82, 3.95, 7.58], [-5.07, 2.47, 7.89], [-6.82, 4.14, 9.85], [-3.17, -0.59, 10.32], [-5.08, 2.71, 10.25], [-6.82, 1.31, 10.79], [-5.08, 3.07, 12.53], [-5.25, 4.97, 13.09], [-6.82, 1.65, 13.09], [-5.08, 0.24, 13.65], [-6.81, 2.07, 15.36], [-6.98, 3.97, 15.92], [-5.07, 0.66, 15.92], [-3.33, -0.76, 16.49], [-5.06, 1.08, 18.19], [-5.23, 2.98, 18.75], [-3.33, -0.34, 18.75], [-5.4, 4.88, 19.32], [-6.79, 0.08, 21.02], [-6.96, 1.99, 21.59], [-5.4, 5.3, 21.59], [-7.13, 3.89, 22.15], [-1.57, -1.0, 23.91], [-5.21, 0.93, 24.42], [-7.15, 4.21, 24.4], [-5.39, 2.82, 24.98], [-3.34, -2.11, 26.7], [-7.01, -0.08, 27.29], [-5.43, 3.17, 27.21], [-3.71, 1.72, 27.65], [-11.7, -1.39, 7.08], [-1.43, 0.54, 7.45], [-3.35, 3.95, 7.58], [-1.59, 2.47, 7.89], [-3.34, 4.14, 9.85], [-3.52, 6.04, 10.32], [-1.61, 2.71, 10.25], [-3.35, 1.31, 10.79], [-11.68, -3.57, 12.53], [-11.85, -1.67, 13.09], [-3.34, 1.65, 13.09], [-1.61, 0.24, 13.65], [-3.34, 2.07, 15.36], [-3.51, 3.97, 15.92], [-1.6, 0.66, 15.92], [-3.68, 5.88, 16.49], [-1.59, 1.08, 18.19], [-1.76, 2.98, 18.75], [-3.67, 6.3, 18.75], [-12.0, -1.75, 19.32], [-3.32, 0.08, 21.02], [-3.49, 1.99, 21.59], [-12.0, -1.33, 21.59], [-3.66, 3.89, 22.15], [-12.02, -0.99, 23.91], [-1.75, 0.89, 24.37], [-3.67, 4.22, 24.4], [-1.94, 2.8, 24.86], [-3.6, 4.56, 26.88], [-3.56, -0.2, 27.13], [-1.89, 3.07, 27.06], [-10.16, -4.81, 27.6], [-8.23, -1.39, 7.08], [-11.85, 0.54, 7.45], [-9.95, -2.68, 7.58], [-8.19, -4.16, 7.89], [-9.94, -2.49, 9.85], [-10.12, -0.59, 10.32], [-8.21, -3.92, 10.25], [-9.95, -5.33, 10.79], [-8.21, -3.57, 12.53], [-8.38, -1.67, 13.09], [-9.94, -4.98, 13.09], [-12.02, 0.24, 13.65], [-9.94, -4.56, 15.36], [-10.11, -2.66, 15.92], [-12.01, 0.66, 15.92], [-10.28, -0.76, 16.49], [-12.01, 1.08, 18.19], [-8.36, -3.65, 18.75], [-10.27, -0.34, 18.75], [-8.53, -1.75, 19.32], [-13.73, 0.08, 21.02], [-10.09, -4.65, 21.59], [-8.52, -1.33, 21.59], [-10.26, -2.75, 22.15], [-8.52, -0.94, 23.89], [-12.16, 0.92, 24.37], [-10.26, -2.36, 24.38], [-8.5, -3.8, 24.82], [-10.26, -2.08, 26.7], [-13.75, -0.1, 27.15], [-8.47, -3.44, 27.02], [-10.64, 1.74, 27.75], [-11.28, -3.78, 43.32], [-11.33, -1.05, 42.69], [-4.25, -0.83, 42.97], [-9.3, -5.48, 42.69], [-6.33, 0.85, 42.78], [-6.67, -1.87, 42.5], [-3.77, 2.72, 42.32], [-6.92, -4.48, 42.4], [-6.13, 4.23, 41.99], [-8.95, 0.22, 41.97], [-1.99, 0.51, 42.08], [-9.18, -2.79, 41.88], [-3.77, 5.38, 41.76], [-4.59, 0.53, 40.68], [-11.78, -2.88, 40.7], [-4.7, -2.3, 40.6], [-11.34, 0.45, 40.34], [-7.05, 2.1, 40.68], [-10.13, -5.06, 40.15], [-7.14, -0.62, 40.14], [-7.2, -3.46, 39.89], [-4.82, 3.21, 39.64], [-9.69, -1.46, 39.7], [-2.36, -0.94, 39.57], [-2.63, 1.68, 39.42], [-8.95, 1.32, 39.0], [-3.21, 5.49, 39.11], [-5.59, -1.49, 38.27], [-5.92, 1.14, 38.1], [-8.6, -5.06, 38.07], [-7.37, 3.52, 38.05], [-11.08, -3.06, 37.99], [-1.04, 0.7, 37.6], [-8.17, -1.41, 37.53], [-5.06, 4.65, 37.26], [-10.65, -0.22, 37.25], [-3.54, 2.41, 37.1], [-6.48, -3.7, 37.07], [-3.53, -0.49, 36.9], [-8.24, 1.24, 36.4], [-9.14, -3.66, 35.89], [-6.19, -0.45, 35.72], [-12.94, 0.07, 35.69], [-5.83, 2.7, 35.55], [-11.42, -2.16, 35.53], [-4.5, -2.74, 35.27], [-1.56, 1.78, 35.19], [-5.41, 5.54, 34.81], [-9.11, -1.04, 34.75], [-4.07, 0.91, 34.73], [-10.56, 1.34, 34.7], [-7.05, -2.68, 34.37], [-3.41, 3.62, 34.12], [-7.61, 1.27, 33.77], [-10.08, -5.86, 33.33], [-10.38, -3.18, 33.19], [-6.8, 3.88, 33.12], [-11.77, -0.75, 33.18], [-5.62, -0.62, 32.99], [-5.35, -3.44, 32.22], [-2.56, 0.76, 32.45], [-9.63, 0.55, 32.1], [-5.05, 2.1, 32.39], [-8.14, -1.67, 32.2], [-4.61, 5.14, 32.13], [-8.02, -4.47, 32.31], [-2.49, 3.43, 31.52], [-3.75, -1.4, 30.97], [-11.01, -4.3, 29.7], [-7.92, 2.38, 29.9], [-10.73, -1.48, 30.62], [-5.86, 0.3, 30.54], [-13.03, 0.27, 30.63], [-6.16, -2.28, 29.85], [-10.52, 1.46, 29.87], [-3.62, 1.54, 29.87], [-8.63, -3.17, 30.06], [-5.57, 3.54, 30.03], [-1.59, -0.42, 29.78], [-8.35, -0.38, 29.76], [-3.09, 4.42, 29.26]], "relaxed_positions_A": [[-4.76, -1.39, 7.08], [-8.38, 0.54, 7.45], [-6.48, -2.68, 7.58], [-8.54, 2.47, 7.89], [-6.47, -2.49, 9.85], [-6.65, -0.59, 10.32], [-8.55, 2.71, 10.25], [-10.29, 1.31, 10.79], [-8.55, 3.07, 12.53], [-4.91, -1.67, 13.09], [-10.29, 1.65, 13.09], [-8.55, 0.24, 13.65], [-10.28, 2.07, 15.36], [-6.63, -2.66, 15.92], [-8.54, 0.66, 15.92], [-6.8, -0.76, 16.49], [-8.54, 1.08, 18.19], [-8.71, 2.98, 18.75], [-6.8, -0.34, 18.75], [-5.06, -1.75, 19.32], [-10.26, 0.08, 21.02], [-10.43, 1.99, 21.59], [-5.05, -1.33, 21.59], [-6.79, -2.75, 22.15], [-5.02, -0.93, 23.86], [-8.71, 0.95, 24.44], [-6.76, -2.34, 24.38], [-8.9, 2.83, 25.0], [-6.79, -1.96, 26.65], [-10.43, -0.18, 27.31], [-8.93, 3.25, 27.28], [-7.17, 1.88, 27.85], [-5.1, 5.25, 7.08], [-4.9, 0.54, 7.45], [-6.82, 3.95, 7.58], [-5.07, 2.47, 7.89], [-6.82, 4.14, 9.85], [-3.17, -0.59, 10.32], [-5.08, 2.71, 10.25], [-6.82, 1.31, 10.79], [-5.08, 3.07, 12.53], [-5.25, 4.97, 13.09], [-6.82, 1.65, 13.09], [-5.08, 0.24, 13.65], [-6.81, 2.07, 15.36], [-6.98, 3.97, 15.92], [-5.07, 0.66, 15.92], [-3.33, -0.76, 16.49], [-5.06, 1.08, 18.19], [-5.23, 2.98, 18.75], [-3.33, -0.34, 18.75], [-5.4, 4.88, 19.32], [-6.79, 0.08, 21.02], [-6.96, 1.99, 21.59], [-5.4, 5.3, 21.59], [-7.13, 3.89, 22.15], [-1.57, -1.0, 23.88], [-5.22, 0.95, 24.43], [-7.15, 4.22, 24.41], [-5.4, 2.84, 24.98], [-3.36, -2.08, 26.67], [-7.0, -0.06, 27.27], [-5.44, 3.22, 27.25], [-3.72, 1.77, 27.62], [-11.7, -1.39, 7.08], [-1.43, 0.54, 7.45], [-3.35, 3.95, 7.58], [-1.59, 2.47, 7.89], [-3.34, 4.14, 9.85], [-3.52, 6.04, 10.32], [-1.61, 2.71, 10.25], [-3.35, 1.31, 10.79], [-11.68, -3.57, 12.53], [-11.85, -1.67, 13.09], [-3.34, 1.65, 13.09], [-1.61, 0.24, 13.65], [-3.34, 2.07, 15.36], [-3.51, 3.97, 15.92], [-1.6, 0.66, 15.92], [-3.68, 5.88, 16.49], [-1.59, 1.08, 18.19], [-1.76, 2.98, 18.75], [-3.67, 6.3, 18.75], [-12.0, -1.75, 19.32], [-3.32, 0.08, 21.02], [-3.49, 1.99, 21.59], [-12.0, -1.33, 21.59], [-3.66, 3.89, 22.15], [-12.02, -0.98, 23.88], [-1.75, 0.9, 24.37], [-3.67, 4.23, 24.42], [-1.93, 2.81, 24.86], [-3.61, 4.57, 26.79], [-3.58, -0.16, 27.11], [-1.88, 3.09, 27.09], [-10.15, -4.79, 27.59], [-8.23, -1.39, 7.08], [-11.85, 0.54, 7.45], [-9.95, -2.68, 7.58], [-8.19, -4.16, 7.89], [-9.94, -2.49, 9.85], [-10.12, -0.59, 10.32], [-8.21, -3.92, 10.25], [-9.95, -5.33, 10.79], [-8.21, -3.57, 12.53], [-8.38, -1.67, 13.09], [-9.94, -4.98, 13.09], [-12.02, 0.24, 13.65], [-9.94, -4.56, 15.36], [-10.11, -2.66, 15.92], [-12.01, 0.66, 15.92], [-10.28, -0.76, 16.49], [-12.01, 1.08, 18.19], [-8.36, -3.65, 18.75], [-10.27, -0.34, 18.75], [-8.53, -1.75, 19.32], [-13.73, 0.08, 21.02], [-10.09, -4.65, 21.59], [-8.52, -1.33, 21.59], [-10.26, -2.75, 22.15], [-8.52, -0.93, 23.86], [-12.16, 0.93, 24.36], [-10.26, -2.35, 24.38], [-8.5, -3.79, 24.8], [-10.26, -2.06, 26.66], [-13.75, -0.08, 27.12], [-8.48, -3.42, 27.01], [-10.65, 1.78, 27.69], [-11.29, -3.76, 43.32], [-11.34, -1.03, 42.7], [-4.26, -0.81, 42.97], [-9.31, -5.46, 42.69], [-6.34, 0.87, 42.78], [-6.67, -1.85, 42.51], [-3.78, 2.74, 42.32], [-6.92, -4.46, 42.4], [-6.13, 4.25, 41.99], [-8.96, 0.23, 41.97], [-2.0, 0.53, 42.09], [-9.19, -2.77, 41.89], [-3.77, 5.4, 41.77], [-4.6, 0.55, 40.68], [-11.79, -2.86, 40.7], [-4.7, -2.28, 40.6], [-11.34, 0.47, 40.34], [-7.05, 2.12, 40.69], [-10.14, -5.04, 40.15], [-7.15, -0.6, 40.15], [-7.21, -3.44, 39.9], [-4.82, 3.23, 39.64], [-9.69, -1.44, 39.7], [-2.37, -0.92, 39.57], [-2.64, 1.7, 39.42], [-8.95, 1.34, 39.0], [-3.22, 5.51, 39.12], [-5.59, -1.47, 38.27], [-5.93, 1.16, 38.1], [-8.6, -5.04, 38.07], [-7.37, 3.54, 38.06], [-11.08, -3.04, 37.99], [-1.04, 0.72, 37.61], [-8.18, -1.39, 37.53], [-5.06, 4.67, 37.26], [-10.66, -0.2, 37.26], [-3.55, 2.43, 37.11], [-6.48, -3.68, 37.08], [-3.54, -0.47, 36.9], [-8.25, 1.26, 36.41], [-9.15, -3.64, 35.9], [-6.2, -0.43, 35.72], [-12.95, 0.09, 35.7], [-5.84, 2.72, 35.55], [-11.43, -2.14, 35.54], [-4.5, -2.72, 35.27], [-1.57, 1.8, 35.19], [-5.41, 5.56, 34.81], [-9.12, -1.02, 34.75], [-4.08, 0.93, 34.73], [-10.56, 1.36, 34.7], [-7.06, -2.67, 34.4], [-3.43, 3.62, 34.14], [-7.6, 1.23, 33.77], [-10.09, -5.84, 33.35], [-10.42, -3.17, 33.17], [-6.8, 3.89, 33.14], [-11.77, -0.73, 33.19], [-5.61, -0.69, 33.0], [-5.36, -3.45, 32.28], [-2.53, 0.83, 32.42], [-9.64, 0.56, 32.11], [-5.09, 2.08, 32.41], [-8.17, -1.66, 32.22], [-4.61, 5.18, 32.12], [-8.02, -4.47, 32.28], [-2.54, 3.46, 31.53], [-3.71, -1.37, 30.99], [-11.02, -4.27, 29.74], [-7.92, 2.43, 29.94], [-10.71, -1.49, 30.64], [-5.81, 0.25, 30.55], [-12.98, 0.26, 30.61], [-6.16, -2.32, 29.94], [-10.48, 1.43, 29.85], [-3.62, 1.57, 29.87], [-8.64, -3.13, 30.04], [-5.54, 3.55, 30.07], [-1.57, -0.39, 29.77], [-8.3, -0.34, 29.78], [-3.06, 4.43, 29.25]], "largest_force_eV_per_A": 0.025}, "notes_on_the_results": {"warnings": ["The Fermi level has reached r²SCAN's own conduction band, whose carriers hold it back, so the barriers are less sure. The edges are read just behind the relaxed atoms.", "The joined cell has rearranged, moving an atom of Pd in Pd₂₀Te₇ by 1.6 Å, and another search could end elsewhere."]}, "run_times": ["structure search with the learned potential PET-MAD and D3 (209 atoms): 621 s on 16 vCPUs (AMD EPYC).", "r²SCAN+rVV10 potentials and edges of a bulk crystal in our DFT code (4 atoms): 4 s on 16 vCPUs (AMD EPYC).", "HSE06 band edges of a bulk crystal in our DFT code (4 atoms): 6 s on 16 vCPUs (AMD EPYC).", "r²SCAN+rVV10 relaxation of a slab in our DFT code, 7 runs (81 to 209 atoms): 172 to 1,227 s each on 16 vCPUs (Intel Xeon).", "r²SCAN+rVV10 single point of a slab in our DFT code, 3 runs (209 atoms): 474 to 617 s each on 60 vCPUs (AMD EPYC, Intel Xeon).", "r²SCAN+rVV10 single point of a slab in our DFT code, 4 runs (81 to 128 atoms): 171 to 774 s each on 16 vCPUs (Intel Xeon)."]}